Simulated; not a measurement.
{"formula": "LaGeF7", "space_group": "P2_1/c", "property": "orbital make-up of the electronic states", "method": {"name": "r²SCAN, with Löwdin's projections of the states", "program": "our DFT code", "known_error": "In our tests on 61 crystals, our DFT code and VASP agreed within 0.05 eV on a centre and 1 point on a share nine times in ten, but another choice of orbitals often changes a share by 10 to 60% of itself, and typically moves a centre by 0.1 eV, or by 0.3 for an early metal's d and 0.7 for a metal's p."}, "notes": ["Our DFT code projects the states on free atoms' orbitals, made orthogonal by Löwdin's method, and our own script averages over energy, so counts and shares are approximate.", "A shell's centre is the mean energy of the middle 80% of its filled states, over all its element's atoms, and its marks are the means around their 10% and 90% points. Its count includes its share of the bonds, so a formally empty shell has one too.", "What a shell has below the lowest energy that is counted, as in the 2s bands of N, O and F, is left out, so its count can be short.", "Energies are from the valence-band top, and states are counted down to −12 eV, or −17 for Ge 4s. A shell may have gaps between its marks, so its centre is a mean and needn't be a level. Weight in a distant band can pull a mark far out, and the centre too.", "The shares of the highest filled and the lowest empty state are means over any states that are degenerate with them. Those within 0.3 eV can differ, since a flatter band nearby can outweigh that state.", "The rest of the states lies in shells that aren't named, such as most elements' outer s, or in no orbital, as between the atoms. Most metals' empty p shells aren't projected on, so their neighbours' counts and shares take in part of that weight.", "The d shell of La is wide enough to take in part of the neighbours' states, so its weight in the filled states can be too high.", "The f shell of La is empty in the free atom, so its count is mixed in from other states, and its weight in the filled states depends much on the projection.", "r²SCAN puts the empty f levels of La too low, so their share of the lowest empty states can be too high.", "The remaining notes are on the crystal's structure and ground state.", "The gap of a halide in r²SCAN is typically 25 to 35% too narrow, by our tests."], "structure": {"cell": {"a": 9.117, "b": 5.436, "c": 12.211, "beta": 118.99}, "sites": [["La", "4e", 0.1902, 0.2388, 0.2618], ["Ge", "4e", 0.2772, 0.7438, 0.042], ["F", "4e", 0.0409, 0.63, 0.7234], ["F", "4e", 0.0519, 0.736, 0.9538], ["F", "4e", 0.2676, 0.5588, 0.1612], ["F", "4e", 0.2709, 0.0153, 0.1236], ["F", "4e", 0.2862, 0.0318, 0.4632], ["F", "4e", 0.289, 0.5699, 0.4249], ["F", "4e", 0.498, 0.2389, 0.3676]], "relaxed_in": "r²SCAN", "starting_structure": "a guess, made by putting other elements into another crystal's structure, and relaxing or resizing it with learned potentials"}, "values": {"filled_shells": {"La 5d": {"electrons_per_atom": 0.8, "centre_eV": -2.08, "lower_mark_eV": -4.2, "upper_mark_eV": -0.7}, "La 4f": {"electrons_per_atom": 0.2, "centre_eV": -1.23, "lower_mark_eV": -3.3, "upper_mark_eV": -0.3}, "Ge 4s": {"electrons_per_atom": 0.5, "centre_eV": -6.51, "lower_mark_eV": -6.6, "upper_mark_eV": -6.4}, "Ge 4p": {"electrons_per_atom": 0.7, "centre_eV": -3.83, "lower_mark_eV": -4.0, "upper_mark_eV": -2.9}, "F 2p": {"electrons_per_atom": 5.5, "centre_eV": -1.45, "lower_mark_eV": -3.9, "upper_mark_eV": -0.3}}, "shares_within_0.3_eV_of_the_valence_band_top_percent": {"F 2p": 98, "La 5d": 1, "the rest": 1}, "shares_within_0.3_eV_of_the_conduction_band_bottom_percent": {"La 4f": 96, "F 2p": 1, "La 5d": 1, "Ge 4s": 1, "the rest": 1}, "shares_of_the_highest_filled_state_percent": {"F 2p": 98, "the rest": 1}, "shares_of_the_lowest_empty_state_percent": {"La 4f": 88, "Ge 4s": 6, "F 2p": 2, "La 5d": 2, "the rest": 2}}, "ground_state": {"method": "r²SCAN", "program": "our DFT code", "energy_above_hull_meV_per_atom": 0, "magnetic_order": "none"}, "run_times": {"this_property": ["Our DFT code, r²SCAN single point with density of states (36 atoms, 45 k-points, 420-point k-mesh for the density of states): 1.7 min on 16 vCPUs (AMD EPYC)."]}}